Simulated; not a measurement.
{"subject": "Diffusion of Cu in place of Al, with one Al vacancy, along the coincidence interface of Al3Sc(111) with O-terminated α-quartz SiO2(0001)", "series": ["Vacancies, alone or with a guest, diffusing along the coincidence interface of Al3Sc(111) with O-terminated α-quartz SiO2(0001), in which the moving element changes", "Diffusion of Cu in place of Al, with one Al vacancy, along interfaces of Al3Sc (L12), in which the liner or cap changes"], "method": "Plane-wave PAW r²SCAN, at a cutoff of 540 eV, with no spin–orbit coupling, zero-point energy, tunnelling or entropy. The periodic cell has 148 sites and one defect, 10.0 Å from its images. Its size is fixed, as are the atoms at its second interface, 15.5 Å away through the Al3Sc and 10.6 Å on the other side. The perfect crystal's cell has 108 sites, and meshes that are about as dense. A learned potential proposed the defect's forms and the hops between them, some of several atoms at once, from 4.5 Å into the Al3Sc, where heights are negative, to 1.0 Å beyond the interface. The guest wasn't tried on the sites of the SiO2 or inside that, where it may lie lower. An optimiser of ours then relaxed on r²SCAN's forces the forms that might be lowest, and the forms and saddles of the lowest routes, aiming at 0.03 eV/Å, on 4 k-points and with a Gaussian smearing of 0.25 eV. Those runs had no spin. It passed by those of the host's hops that the potential, corrected by the case's DFT results, put about 0.3 eV or more under their route's top. For some lesser hop it found only a path that stays under the route's top, and no saddle. Hops in which atoms pass from site to site in a ring round the cell, or that take an antisite about half its width from the rest of the defect, were left out. Each relaxed hop was traced from end to end, in steps that move no atom by more than about 1 Å, so a short one may have no points but its ends and its top. No frequencies were calculated. Each energy is a single point on 27 k-points, with a search for lower electronic states, extrapolated from a smearing of 0.15 eV. There the program solves a few k-points and interpolates to the rest, and the search's trials take a coarser mesh. The other methods are such single points on r²SCAN's deciding structures, on 27 k-points, scaled to their own volume of Al3Sc: PBEsol (510 eV, lengths × 0.9961) and RPBE (510 eV, lengths × 1.0128). Lengths, charges and moments are r²SCAN's. A route is a chain of hops that carries Cu on without end, at least partly along the named direction, and its migration barrier is its highest point over that defect's lowest form. A guest and its vacancy or extra atom travel together, within about half the cell's width, so routes on which they part are left out. Of the host's atoms only Al was sent from site to site, so forms and routes with antisites weren't sought, though any that turned up count. They could raise or lower the barrier. Each migration barrier counts from the lowest state in its own cell, so where the interface binds the mover it can have a higher one than the crystal and still carry more.", "known_errors": "In random cases without a gap, a second search, twice as hard and on another potential, changed the easiest direction's value by 0.03 eV on average (2% of the mean value), and by over 0.1 eV in 4 of 32, and the other direction's by 0.02 eV on average (1% of the mean value), and by over 0.1 eV in 3 of 32. In tests, mostly of metals' grain boundaries, a new search in a cell of about twice the area changed the easiest direction's value by 0.15 eV on average (8% of the mean value), and by over 0.1 eV in 7 of 12, and the other direction's by 0.13 eV on average (6% of the mean value), and by over 0.1 eV in 3 of 11. One ordered boundary or interface at 0 K isn't a real one, which is more disordered and has many routes. ", "lab_check": "This sort missed its lab check, of activation energies along wires' interfaces. Differences between liners or caps were off by 0.39 eV, or 128% of their measured size. Real liners and caps are often amorphous, and ours are crystals.", "clean_interface": {"method": "r²SCAN", "surface_cells_of_wire_and_partner": [3, 4], "angle_between_their_shortest_lattice_vectors_deg": 30.0, "wire_strain_percent": 0, "partner_principal_strains_percent": [1.7, 1.7], "wire_thickness_A": 15.5, "partner_thickness_A": 10.6, "wire_atoms_in_a_full_layer": 12, "wire_atoms_added_at_the_interface": 8, "wires_outer_layers": [{"atoms": 8, "spacing_from_the_partners_first_layer_A": 1.27}], "pairs_across_the_interface": {"Al-O": {"shortest_A": 1.75, "within_2.24_A": {"pairs_per_nm2": 10.4, "mean_A": 1.86}}, "Al-Si": {"shortest_A": 2.98}, "Sc-O": {"shortest_A": 2.05, "within_2.83_A": {"pairs_per_nm2": 6.9, "mean_A": 2.21}}, "Sc-Si": {"shortest_A": 3.06, "within_3.37_A": {"pairs_per_nm2": 2.3, "mean_A": 3.07}}}, "work_of_parting_one_layer_within_the_wire_J_m2": 2.08, "partner": "Every layer of it has distorted, by 0.23 to 0.9 Å.", "found_by": "learned potentials' searches over translations and the number of the wire's formula units, with the lowest forms relaxed in r²SCAN. The orientation and termination were chosen, and the interface was kept sharp."}, "in_the_perfect_crystal": [{"defect": "Cu in place of Al, with one Al vacancy", "searched": {"PET-MAD": {"starts": 30, "forms": 12, "paths": 37}, "r²SCAN": {"forms": 12, "paths": 7, "further_tops_looked_at": 4}}, "forms": [{"form": "A", "Cu": {"neighbours_A": {"Al": [2.81, 2.82, 2.82, 2.82, 2.82, 2.82, 2.83, 2.83], "Sc": [2.92, 2.92, 2.92, 2.92]}, "next_atom_beyond_those_A": 4.08, "Voronoi_volume_A3": 16.4, "from_the_nearest_Al_site_A": 0.0, "Bader_charge_e": -0.94}, "emptiest_Al_site_before_it_was_emptied": {"neighbours_A": {"Sc": [2.89, 2.89, 2.89, 2.89], "Al": [2.89, 2.89, 2.89, 2.89, 2.89, 2.89, 2.89, 2.89]}, "next_atom_beyond_those_A": 4.09, "Voronoi_volume_A3": 17.1}, "nearest_atom_to_that_site_now_A": 2.86, "Cu_to_that_A": 7.64, "over_the_lowest_form_eV": {"r²SCAN": 0.0}}, {"form": "B", "Cu": {"neighbours_A": {"Al": [2.82, 2.82, 2.82, 2.82, 2.82, 2.82, 2.82, 2.83], "Sc": [2.91, 2.92, 2.92, 2.92]}, "next_atom_beyond_those_A": 4.08, "Voronoi_volume_A3": 16.4, "from_the_nearest_Al_site_A": 0.0, "Bader_charge_e": -0.94}, "emptiest_Al_site_before_it_was_emptied": {"neighbours_A": {"Sc": [2.89, 2.89, 2.89, 2.89], "Al": [2.89, 2.89, 2.89, 2.89, 2.89, 2.89, 2.89, 2.89]}, "next_atom_beyond_those_A": 4.09, "Voronoi_volume_A3": 17.1}, "nearest_atom_to_that_site_now_A": 2.86, "Cu_to_that_A": 7.08, "over_the_lowest_form_eV": {"r²SCAN": 0.0}}, {"form": "C", "Cu": {"neighbours_A": {"Al": [2.81, 2.81, 2.81, 2.81, 2.82, 2.83, 2.83, 2.85], "Sc": [2.91, 2.91, 2.91, 2.92]}, "next_atom_beyond_those_A": 4.07, "Voronoi_volume_A3": 16.4, "from_the_nearest_Al_site_A": 0.01, "Bader_charge_e": -0.94}, "emptiest_Al_site_before_it_was_emptied": {"neighbours_A": {"Sc": [2.89, 2.89, 2.89, 2.89], "Al": [2.89, 2.89, 2.89, 2.89, 2.89, 2.89, 2.89, 2.89]}, "next_atom_beyond_those_A": 4.09, "Voronoi_volume_A3": 17.1}, "nearest_atom_to_that_site_now_A": 2.85, "Cu_to_that_A": 5.01, "over_the_lowest_form_eV": {"r²SCAN": 0.04}}, {"form": "D", "Cu": {"neighbours_A": {"Al": [2.79, 2.79, 2.79, 2.79, 2.84, 2.85, 2.85, 2.86], "Sc": [2.91, 2.91, 2.91, 2.91]}, "next_atom_beyond_those_A": 4.03, "Voronoi_volume_A3": 16.3, "from_the_nearest_Al_site_A": 0.05, "Bader_charge_e": -0.94}, "emptiest_Al_site_before_it_was_emptied": {"neighbours_A": {"Sc": [2.89, 2.89, 2.89, 2.89], "Al": [2.89, 2.89, 2.89, 2.89, 2.89, 2.89, 2.89, 2.89]}, "next_atom_beyond_those_A": 4.09, "Voronoi_volume_A3": 17.1}, "nearest_atom_to_that_site_now_A": 2.86, "Cu_to_that_A": 4.13, "over_the_lowest_form_eV": {"r²SCAN": 0.06}}, {"form": "E", "Cu": {"neighbours_A": {"Al": [2.72, 2.76, 2.76, 2.78, 2.85, 2.85, 2.86], "Sc": [2.87, 2.87, 2.94, 2.94]}, "next_atom_beyond_those_A": 4.0, "Voronoi_volume_A3": 17.3, "from_the_nearest_Al_site_A": 0.12, "Bader_charge_e": -0.99}, "emptiest_Al_site_before_it_was_emptied": {"neighbours_A": {"Sc": [2.89, 2.89, 2.89, 2.89], "Al": [2.89, 2.89, 2.89, 2.89, 2.89, 2.89, 2.89, 2.89]}, "next_atom_beyond_those_A": 4.09, "Voronoi_volume_A3": 17.1}, "nearest_atom_to_that_site_now_A": 2.8, "Cu_to_that_A": 3.0, "over_the_lowest_form_eV": {"r²SCAN": 0.16}}], "main_hops": [{"hop": 1, "between_forms": ["one that isn't listed", "A"], "atoms_that_move_A": [["Al", 2.82]], "Al_at_the_top": {"neighbours_A": {"Al": [2.54, 2.55, 2.94, 2.95], "Sc": [2.78, 2.78]}, "next_atom_beyond_those_A": 3.43, "Voronoi_volume_A3": 21.7, "Bader_charge_e": -0.71}, "top_over_the_lowest_form_eV": {"r²SCAN": 1.05}}, {"hop": 2, "between_forms": ["D", "one that isn't listed"], "atoms_that_move_A": [["Al", 2.83]], "Al_at_the_top": {"neighbours_A": {"Al": [2.54, 2.54, 2.94, 2.95], "Sc": [2.77, 2.77]}, "next_atom_beyond_those_A": 3.43, "Voronoi_volume_A3": 21.6, "Bader_charge_e": -0.73}, "top_over_the_lowest_form_eV": {"r²SCAN": 1.1}}, {"hop": 3, "between_forms": ["E", "E"], "atoms_that_move_A": [["Cu", 3.12]], "Cu_at_the_top": {"neighbours_A": {"Al": [2.37, 2.37, 2.62, 2.63], "Sc": [2.91, 2.91]}, "next_atom_beyond_those_A": 3.59, "Voronoi_volume_A3": 20.4, "Bader_charge_e": -1.41}, "top_over_its_two_ends_eV": {"r²SCAN": [0.95, 0.95]}, "top_over_the_lowest_form_eV": {"r²SCAN": 1.11}}, {"hop": 4, "between_forms": ["D", "E"], "atoms_that_move_A": [["Al", 2.84]], "Al_at_the_top": {"neighbours_A": {"Al": [2.51, 2.51, 2.79], "Sc": [2.82, 2.82], "Cu": [2.98]}, "next_atom_beyond_those_A": 3.5, "Voronoi_volume_A3": 21.5, "Bader_charge_e": -0.73}, "top_over_its_two_ends_eV": {"r²SCAN": [1.09, 0.99]}, "top_over_the_lowest_form_eV": {"r²SCAN": 1.15}}], "lowest_route_in_any_direction": {"hops_in_a_repeat": 16, "repeat_A": 4.09, "highest_hop": 4, "migration_barrier_eV": {"r²SCAN": 1.15, "PBEsol": 1.16, "RPBE": 1.01}}}], "at_the_interface": [{"defect": "Cu in place of Al, with one Al vacancy", "searched": {"PET-MAD": {"starts": 242, "forms": 318, "paths": 303}, "r²SCAN": {"forms": 46, "paths": 25, "further_tops_looked_at": 24}}, "forms": [{"form": "A", "Cu": {"height_A": -1.25, "neighbours_A": {"Al": [2.4, 2.46, 2.65, 2.83], "O": [2.49], "Sc": [2.51]}, "next_atom_beyond_those_A": 3.07, "Voronoi_volume_A3": 17.8, "from_the_nearest_Al_site_A": 1.89}, "emptiest_Al_site_before_it_was_emptied": {"height_A": -0.8, "neighbours_A": {"O": [1.89]}, "next_atom_beyond_those_A": 2.56, "Voronoi_volume_A3": 19.0}, "nearest_atom_to_that_site_now_A": 2.15, "Cu_to_that_A": 3.34, "host_atoms_well_off_their_sites": 1, "over_the_lowest_form_eV": {"r²SCAN": 0.0}}, {"form": "B", "Cu": {"height_A": -3.24, "neighbours_A": {"Al": [2.48, 2.67, 2.67, 2.68, 2.68, 2.76, 2.81, 2.85], "Sc": [2.84, 2.85, 3.12]}, "next_atom_beyond_those_A": 3.92, "Voronoi_volume_A3": 15.2, "from_the_nearest_Al_site_A": 0.38}, "emptiest_Al_site_before_it_was_emptied": {"height_A": -0.8, "neighbours_A": {"O": [1.89]}, "next_atom_beyond_those_A": 2.56, "Voronoi_volume_A3": 19.0}, "nearest_atom_to_that_site_now_A": 2.19, "Cu_to_that_A": 4.53, "host_atoms_well_off_their_sites": 4, "over_the_lowest_form_eV": {"r²SCAN": 1.1}}, {"form": "C", "Cu": {"height_A": -3.17, "neighbours_A": {"Al": [2.48, 2.66, 2.7, 2.71, 2.74, 2.74, 2.89], "Sc": [2.9, 2.92, 2.96]}, "next_atom_beyond_those_A": 3.94, "Voronoi_volume_A3": 17.1, "from_the_nearest_Al_site_A": 0.31}, "emptiest_Al_site_before_it_was_emptied": {"height_A": -0.6, "neighbours_A": {"O": [1.83, 1.89]}, "next_atom_beyond_those_A": 2.59, "Voronoi_volume_A3": 15.4}, "nearest_atom_to_that_site_now_A": 1.75, "Cu_to_that_A": 2.92, "host_atoms_well_off_their_sites": 4, "over_the_lowest_form_eV": {"r²SCAN": 1.17}}, {"form": "D", "Cu": {"height_A": -2.82, "neighbours_A": {"Al": [2.5, 2.63, 2.68, 2.68, 2.86, 2.91, 3.19], "Sc": [2.78, 2.98]}, "next_atom_beyond_those_A": 3.21, "Voronoi_volume_A3": 18.0, "from_the_nearest_Al_site_A": 0.23}, "emptiest_Al_site_before_it_was_emptied": {"height_A": -0.95, "neighbours_A": {"O": [1.94]}, "next_atom_beyond_those_A": 2.59, "Voronoi_volume_A3": 16.2}, "nearest_atom_to_that_site_now_A": 1.86, "Cu_to_that_A": 4.25, "host_atoms_well_off_their_sites": 1, "over_the_lowest_form_eV": {"r²SCAN": 1.41}}, {"form": "E", "Cu": {"height_A": -1.37, "neighbours_A": {"Al": [2.34, 2.36, 2.37, 2.61, 2.67, 2.71]}, "next_atom_beyond_those_A": 3.13, "Voronoi_volume_A3": 16.4, "from_the_nearest_Al_site_A": 2.03, "moment_muB": 0.0}, "emptiest_Al_site_before_it_was_emptied": {"height_A": -0.95, "neighbours_A": {"O": [1.94]}, "next_atom_beyond_those_A": 2.59, "Voronoi_volume_A3": 16.2}, "nearest_atom_to_that_site_now_A": 2.36, "Cu_to_that_A": 4.88, "over_the_lowest_form_eV": {"r²SCAN": 1.44}}], "main_hops": [{"hop": 1, "between_forms": ["D", "E"], "atoms_that_move_A": [["Al", 2.35], ["Cu", 1.89]], "Cu_at_the_top": {"height_A": -1.88, "neighbours_A": {"Al": [2.37, 2.42, 2.46, 2.59, 2.74]}, "next_atom_beyond_those_A": 3.07, "Voronoi_volume_A3": 18.4}, "top_over_its_two_ends_eV": {"r²SCAN": [0.48, 0.44]}, "top_over_the_lowest_form_eV": {"r²SCAN": 1.88}}, {"hop": 2, "between_forms": ["one that isn't listed", "one that isn't listed"], "atoms_that_move_A": [["Al", 1.57], ["Cu", 0.86]], "Cu_at_the_top": {"height_A": -2.03, "neighbours_A": {"Al": [2.3, 2.31, 2.31]}, "next_atom_beyond_those_A": 2.8, "Voronoi_volume_A3": 17.0}, "top_over_the_lowest_form_eV": {"r²SCAN": 1.9}}, {"hop": 3, "between_forms": ["B", "C"], "atoms_that_move_A": [["Al", 2.77]], "Al_at_the_top": {"height_A": -0.85, "neighbours_A": {"O": [1.83]}, "next_atom_beyond_those_A": 2.34, "Voronoi_volume_A3": 20.3}, "top_over_its_two_ends_eV": {"r²SCAN": [0.87, 0.8]}, "top_over_the_lowest_form_eV": {"r²SCAN": 1.97}}], "lowest_route_along_[10-1]": {"highest_hop": 3, "migration_barrier_eV": {"r²SCAN": 1.97, "PBEsol": 1.63, "RPBE": 1.75}}, "lowest_route_along_[-12-1]": {"highest_hop": 3, "migration_barrier_eV": {"r²SCAN": 1.97, "PBEsol": 1.63, "RPBE": 1.75}}}], "result": {"in the perfect crystal": {"migration_barrier_eV": {"r²SCAN": 1.15, "PBEsol": 1.16, "RPBE": 1.01}}, "along [10-1]": {"migration_barrier_eV": {"r²SCAN": 1.97, "PBEsol": 1.63, "RPBE": 1.75}}, "along [-12-1]": {"migration_barrier_eV": {"r²SCAN": 1.97, "PBEsol": 1.63, "RPBE": 1.75}}, "segregation_energy_eV_negative_if_bound": {"r²SCAN": -2.18, "PBEsol": -1.99, "RPBE": -2.12}, "easiest_top_over_the_lowest_state_in_the_perfect_crystal_eV": {"r²SCAN": -0.21, "PBEsol": -0.36, "RPBE": -0.38}, "easiest_direction_less_the_perfect_crystal_eV": {"r²SCAN": 0.82, "PBEsol": 0.47, "RPBE": 0.74}, "agreement": "The methods agree on the sign. In r²SCAN, PBEsol and RPBE the migration barrier is higher along the interface. They span 0.35 eV, or 43% of the largest.", "with_the_segregation_energy_counted": {"about": "That difference plus the segregation energy is the change in the activation energy of the flux that this defect carries, while it's dilute and in equilibrium with the perfect crystal. A strongly bound one soon fills its sites, and then gains less. Another defect may carry more.", "easiest_direction_less_the_perfect_crystal_eV": {"r²SCAN": -1.36, "PBEsol": -1.52, "RPBE": -1.38}, "agreement": "The methods agree on the sign. In r²SCAN, PBEsol and RPBE that flux has a lower activation energy along the interface. They span 0.16 eV, or 11% of the largest."}, "log10_rates": {"about": "The common logarithm of (kT/h) exp(−E/kT), per second, with that migration barrier as E. The prefactor is assumed, and entropies and correlation are left out, so it may be off by a few powers of ten. It's for a defect that is already there.", "at_100_C": {"easiest direction": {"r²SCAN": -13.7, "PBEsol": -9.1, "RPBE": -10.7, "spread": 4.6}, "perfect crystal": {"r²SCAN": -2.6, "PBEsol": -2.8, "RPBE": -0.8, "spread": 2.0}}, "at_400_C": {"easiest direction": {"r²SCAN": -1.6, "PBEsol": 0.9, "RPBE": 0.0, "spread": 2.5}, "perfect crystal": {"r²SCAN": 4.5, "PBEsol": 4.5, "RPBE": 5.6, "spread": 1.1}}}}, "structures": {"of": "Cu in place of Al, with one Al vacancy, at the interface, relaxed in r²SCAN", "cell_A": [[8.6688, 5.0049, 0.0], [-8.6688, 5.0049, 0.0], [-0.9895, 0.6145, 26.0755]], "interface_at_z_A": 13.04, "symbols": "Sc Sc Sc Si Si Si Si O O O O O O O O Al Al Al Al Al Al Al Al Al Sc Sc Sc Sc Sc Sc Sc Sc Sc Sc Sc Sc Sc Sc Sc O O O O O O O O Si Si Si Si O O O O O O O O Si Si Si Si O O O O O O O O Si Si Si Si O O O O O O O O Si Si Si Si O O O O O O O O Sc Sc Al Al Al Al Al Al Al Al Al Al Al Al Al Al Al Al Al Al Al Al Al Al Al Al Al Al Al Al Al Al Al Al Al Al Al Al Al Al Al Al Al Al Al Al Al Al Al Al Al Cu", "lowest_form_A": [[6.62, 5.9, 24.07], [3.77, 0.8, 24.43], [0.77, 5.94, 24.16], [2.35, 1.06, 21.57], [6.81, -1.49, 21.54], [7.24, 3.11, 21.75], [2.38, 6.01, 21.69], [2.1, 2.58, 21.96], [6.52, -0.01, 22.06], [7.32, 4.43, 22.68], [1.9, 7.37, 22.42], [2.56, 5.07, 23.05], [7.75, 2.05, 22.97], [7.21, -2.46, 22.8], [2.21, 0.18, 22.99], [-0.45, 3.31, 24.2], [0.95, 0.93, 24.43], [4.86, -1.76, 24.42], [5.02, 3.24, 24.4], [6.53, 0.67, 23.71], [2.22, 3.28, 23.62], [2.31, 8.43, 23.85], [3.84, 5.72, 24.38], [-0.73, 8.46, 24.28], [1.82, 8.49, 0.44], [7.59, -1.41, 0.4], [4.68, 3.5, 0.65], [4.7, 6.85, 2.92], [1.82, 1.88, 2.9], [7.6, 1.89, 2.89], [7.6, 5.22, 5.27], [4.71, 0.18, 5.26], [1.82, 5.21, 5.26], [1.82, 8.51, 7.59], [7.59, -1.45, 7.65], [4.71, 3.51, 7.67], [4.7, 6.9, 10.13], [1.85, 1.89, 9.88], [7.57, 1.85, 9.88], [3.43, 3.08, 13.69], [-0.74, 5.51, 13.91], [0.19, 0.14, 13.38], [4.01, -2.15, 13.31], [0.71, 3.36, 13.32], [5.41, 1.32, 13.37], [6.08, 6.3, 13.72], [1.4, 7.89, 14.12], [0.14, 4.34, 14.49], [4.42, 2.09, 14.43], [4.77, 6.89, 14.41], [0.49, 9.09, 14.64], [3.59, 0.81, 15.04], [7.8, -1.8, 15.17], [7.74, 3.56, 15.18], [3.7, 5.81, 14.97], [1.28, 4.84, 15.51], [5.26, 2.79, 15.6], [5.25, -2.2, 15.68], [1.17, 0.03, 15.78], [2.61, 0.54, 16.31], [6.66, -1.81, 16.36], [6.61, 3.3, 16.3], [2.62, 5.5, 16.13], [2.47, 1.89, 17.17], [6.54, -0.34, 16.99], [6.27, 4.68, 17.05], [2.26, 6.89, 16.9], [3.21, 4.44, 17.21], [7.14, 2.2, 17.36], [7.12, -2.88, 17.48], [3.24, -0.63, 17.22], [2.84, 3.15, 18.12], [6.99, 0.77, 18.07], [6.94, 5.66, 18.14], [2.81, 8.0, 17.93], [4.1, 2.8, 19.08], [-0.25, 5.36, 18.68], [-0.3, 10.05, 18.58], [4.13, 7.42, 18.65], [1.55, 3.48, 19.03], [5.86, 0.86, 19.23], [5.98, 5.75, 19.45], [1.67, 8.3, 19.02], [0.46, 4.4, 19.77], [4.9, 1.82, 20.11], [4.83, 6.78, 19.94], [0.56, 9.26, 19.69], [3.84, 0.9, 20.93], [-0.65, 3.47, 20.46], [-0.38, 8.26, 20.54], [3.72, 6.0, 20.83], [1.16, 5.38, 20.86], [5.8, 2.72, 21.12], [5.48, -2.08, 20.85], [1.27, 0.39, 20.58], [4.37, -0.24, 12.46], [7.8, -3.14, 13.05], [3.26, 1.01, 0.59], [4.71, -1.46, 0.64], [0.34, 1.07, 0.52], [0.36, 6.04, 0.5], [1.84, 3.59, 0.5], [6.14, 1.07, 0.62], [6.18, 6.03, 0.58], [7.56, 3.57, 0.48], [3.32, 6.03, 0.43], [6.17, -0.66, 2.91], [7.6, -3.12, 2.88], [3.24, -0.65, 2.9], [3.24, 4.38, 2.91], [4.71, 1.85, 2.94], [0.36, 4.37, 2.87], [0.37, 9.39, 2.88], [1.81, 6.87, 2.88], [6.15, 4.38, 2.94], [0.36, 2.72, 5.26], [1.82, 0.2, 5.25], [6.16, -2.3, 5.28], [6.15, 2.7, 5.28], [7.6, 0.2, 5.26], [3.27, 2.71, 5.28], [3.28, 7.69, 5.28], [4.71, 5.2, 5.3], [0.38, 7.71, 5.24], [3.28, 1.01, 7.6], [4.71, -1.49, 7.66], [0.35, 1.04, 7.61], [0.38, 6.02, 7.6], [1.82, 3.58, 7.64], [6.11, 1.0, 7.62], [6.15, 6.03, 7.72], [7.58, 3.54, 7.6], [3.27, 6.02, 7.72], [6.23, -0.65, 10.25], [7.61, -3.13, 10.07], [3.24, -0.66, 9.91], [3.28, 4.37, 10.2], [4.7, 1.79, 10.01], [0.4, 4.4, 10.03], [0.37, 9.41, 9.83], [1.79, 6.82, 10.16], [6.16, 4.37, 10.22], [2.3, 7.81, 12.6], [7.08, 1.33, 12.63], [2.24, 2.94, 12.42], [1.54, 0.25, 12.03], [8.08, 3.41, 11.78]], "top_of_the_easiest_route_A": [[6.62, 5.9, 24.07], [3.77, 0.8, 24.43], [0.77, 5.94, 24.16], [2.35, 1.06, 21.57], [6.81, -1.49, 21.54], [7.24, 3.11, 21.75], [2.38, 6.01, 21.69], [2.1, 2.58, 21.96], [6.52, -0.01, 22.06], [7.32, 4.43, 22.68], [1.9, 7.37, 22.42], [2.56, 5.07, 23.05], [7.75, 2.05, 22.97], [7.21, -2.46, 22.8], [2.21, 0.18, 22.99], [-0.45, 3.31, 24.2], [0.95, 0.93, 24.43], [4.86, -1.76, 24.42], [5.02, 3.24, 24.4], [6.53, 0.67, 23.71], [2.22, 3.28, 23.62], [2.31, 8.43, 23.85], [3.84, 5.72, 24.38], [-0.73, 8.46, 24.28], [1.82, 8.49, 0.44], [7.6, -1.4, 0.4], [4.68, 3.51, 0.64], [4.71, 6.86, 2.89], [1.83, 1.89, 2.87], [7.61, 1.89, 2.88], [7.62, 5.22, 5.23], [4.72, 0.21, 5.24], [1.83, 5.23, 5.24], [1.84, 8.56, 7.51], [7.6, -1.44, 7.67], [4.7, 3.55, 7.67], [4.82, 6.92, 9.77], [1.88, 1.87, 9.94], [7.6, 1.87, 9.9], [3.36, 3.09, 13.71], [-0.78, 5.7, 14.02], [-0.09, 0.68, 13.46], [3.98, -2.07, 13.63], [0.64, 3.58, 13.28], [5.3, 1.25, 13.29], [5.79, 6.24, 13.71], [1.11, 8.58, 13.31], [0.06, 4.46, 14.52], [4.39, 2.06, 14.38], [4.65, 6.93, 14.68], [0.28, 9.44, 14.44], [3.57, 0.81, 15.05], [7.68, -1.72, 15.11], [7.72, 3.6, 15.04], [3.6, 5.79, 15.11], [1.16, 4.84, 15.62], [5.28, 2.78, 15.51], [5.29, -2.36, 15.96], [1.15, 0.01, 15.67], [2.56, 0.52, 16.29], [6.73, -1.83, 16.45], [6.63, 3.3, 16.2], [2.51, 5.46, 16.25], [2.4, 1.85, 17.19], [6.57, -0.36, 17.06], [6.34, 4.7, 16.98], [2.17, 6.86, 16.99], [3.15, 4.4, 17.28], [7.18, 2.2, 17.25], [7.32, -2.9, 17.5], [3.16, -0.67, 17.19], [2.79, 3.09, 18.16], [7.02, 0.81, 18.07], [7.0, 5.64, 18.12], [2.8, 7.98, 17.97], [4.06, 2.77, 19.1], [-0.22, 5.41, 18.69], [-0.27, 9.97, 18.56], [4.15, 7.42, 18.64], [1.5, 3.44, 19.05], [5.9, 0.92, 19.22], [5.99, 5.75, 19.39], [1.72, 8.3, 19.12], [0.45, 4.42, 19.78], [4.9, 1.82, 20.12], [4.84, 6.76, 19.93], [0.58, 9.25, 19.73], [3.84, 0.88, 20.92], [-0.67, 3.48, 20.44], [-0.39, 8.24, 20.54], [3.72, 5.99, 20.8], [1.16, 5.38, 20.87], [5.79, 2.74, 21.13], [5.49, -2.11, 20.84], [1.24, 0.42, 20.6], [4.31, -0.47, 12.49], [7.52, -2.68, 12.83], [3.26, 1.02, 0.58], [4.71, -1.45, 0.63], [0.35, 1.07, 0.5], [0.37, 6.05, 0.5], [1.84, 3.6, 0.49], [6.14, 1.07, 0.61], [6.19, 6.03, 0.57], [7.56, 3.57, 0.47], [3.33, 6.04, 0.42], [6.18, -0.64, 2.9], [7.61, -3.11, 2.86], [3.26, -0.64, 2.89], [3.25, 4.39, 2.89], [4.72, 1.87, 2.93], [0.37, 4.38, 2.86], [0.38, 9.4, 2.86], [1.82, 6.88, 2.85], [6.16, 4.39, 2.92], [0.38, 2.73, 5.25], [1.83, 0.22, 5.21], [6.18, -2.28, 5.24], [6.16, 2.71, 5.26], [7.62, 0.21, 5.26], [3.27, 2.72, 5.26], [3.29, 7.71, 5.23], [4.72, 5.21, 5.26], [0.39, 7.72, 5.22], [3.29, 1.04, 7.6], [4.72, -1.44, 7.54], [0.4, 1.06, 7.59], [0.41, 6.06, 7.62], [1.82, 3.57, 7.62], [6.15, 1.04, 7.62], [6.19, 6.03, 7.56], [7.6, 3.55, 7.57], [3.22, 6.04, 7.64], [6.3, -0.68, 10.34], [7.67, -3.21, 9.98], [3.22, -0.75, 9.89], [3.26, 4.5, 10.2], [4.75, 1.81, 10.06], [0.5, 4.51, 10.02], [0.39, 9.3, 9.85], [4.77, 6.28, 12.19], [0.58, 7.56, 11.9], [6.2, 4.38, 10.06], [6.96, 1.09, 12.54], [2.16, 3.03, 12.43], [1.15, 0.39, 12.08], [1.84, 6.83, 9.83]]}, "run_times": ["search for forms and paths on the learned potential PET-MAD (147 atoms): 7,559 s on 16 vCPUs (AMD EPYC).", "r²SCAN relaxations of forms, paths and saddles in the DFT code, 84 runs (107 to 147 atoms): 108 to 2,749 s each on 8 vCPUs (AMD EPYC, AMD EPYC 9755, Intel Xeon, Intel Xeon 6975P-C).", "search for forms and paths on the learned potential PET-MAD, 18 runs (107 to 147 atoms): 3 to 1,371 s each on 8 vCPUs (AMD EPYC, Intel Xeon).", "r²SCAN single point, with a search for lower electronic states, in the DFT code, 8 runs (147 atoms): 36 to 63 s each on one H100.", "PBEsol stresses of the perfect crystal, for its lattice, in the DFT code (4 atoms): 5 s on 16 vCPUs (AMD EPYC).", "PBEsol single point, with a search for lower electronic states, in the DFT code, 2 runs (147 atoms): 19 to 20 s each on one H100.", "RPBE stresses of the perfect crystal, for its lattice, in the DFT code (4 atoms): 5 s on 16 vCPUs (AMD EPYC).", "RPBE single point, with a search for lower electronic states, in the DFT code, 2 runs (147 atoms): 20 to 25 s each on one H100.", "r²SCAN single point, with a search for lower electronic states, in the DFT code (148 atoms): 692 s on 16 vCPUs (AMD EPYC).", "PBEsol single point, with a search for lower electronic states, in the DFT code (148 atoms): 256 s on 16 vCPUs (AMD EPYC).", "RPBE single point, with a search for lower electronic states, in the DFT code (148 atoms): 283 s on 16 vCPUs (AMD EPYC).", "r²SCAN single point, with a search for lower electronic states, in the DFT code, 10 runs (107 to 108 atoms): 288 to 934 s each on 8 vCPUs (AMD EPYC, AMD EPYC 9755, Intel Xeon, Intel Xeon 6975P-C).", "PBEsol single point, with a search for lower electronic states, in the DFT code, 5 runs (107 to 108 atoms): 130 to 174 s each on 8 vCPUs (AMD EPYC, AMD EPYC 9755).", "RPBE single point, with a search for lower electronic states, in the DFT code, 5 runs (107 to 108 atoms): 105 to 168 s each on 8 vCPUs (AMD EPYC, AMD EPYC 9755)."]}